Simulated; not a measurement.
{"reaction": "Ir(MeCp)(chd) + N2H4 → Ir(NH2NH)(chd) + MeCpH", "what": "Protolysis in the gas: the NH2NH of N2H4 takes the place of MeCp on Ir, and that leaves with its H.", "abbreviations": {"MeCpH": "1-methylcyclopentadiene, C6H8", "MeCp": "methylcyclopentadienyl, C6H7", "chd": "1,3-cyclohexadiene, C6H8"}, "about": "One reaction of two uncharged molecules in the gas. The first is a precursor for atomic layer or chemical vapour deposition, a fragment of one or the product of its earlier exchanges, and the other a co-reactant, etchant, by-product or radical that it may meet. Such reactions run where doses overlap, and are only analogues of those on a surface. The reaction was listed by rule, so the same pair may react faster in another way, and its molecules may never have been made. Each is taken as a monomer, though some, such as BH3 and many of Al's, dimerise. Formulas show which atoms are joined, and no multiple bonds.", "method": {"program": "PySCF 2.15.1, in Gaussian basis sets with density fitting. Elements beyond Kr have scalar-relativistic core potentials, and lighter ones no relativity.", "search": "The learned potential OrbMol-v2 searched each molecule's shapes, conformers and spins. It sought the path from random guesses with the bonds half made, and by drawing the free molecules together, and followed each saddle down on both sides. Isomers of one complex are taken to interconvert freely.", "structures": "The lowest few forms of each molecule and the lowest path's saddles were relaxed in ωB97X-D3(BJ), in def2-TZVP with def2-SVP on C and H. So were that path's intermediates, and the reactants' complex and the deepest one where the potential binds them by over 34 kJ/mol, in one whole spin. That functional also gave the harmonic vibrations (by finite differences), the dipoles, the Mayer bond orders and the Hirshfeld charges, whose free atoms are spherical, spin-restricted Hartree–Fock ones.", "energies": "Single points on those structures in def2-TZVPD, with no counterpoise correction. ωB97M-V is the main method, and each molecule has the spin that is lowest in it. Open shells are unrestricted, and so is a singlet saddle, pair's complex or molecule with a partly filled d shell, where ωB97X-D3(BJ) finds that lower. Those states were tested for stability only in that functional, from which the others start. The d⁰ molecules of Cr, Ru and Os were tested too, unless a doubt says otherwise, but are taken as open shells only where all four functionals prefer that by 8 kJ/mol or more, since exact exchange favours it. Other singlet molecules are restricted and untested. r²SCAN has no exact exchange, and usually puts barriers too low. Spin–orbit coupling is left out, but for the levels of free O, OH and halogen atoms, which are from separate first-order PBE0 runs in our DFT code.", "thermal_terms": "Ideal gases at 1 bar, of rigid rotors with unscaled harmonic vibrations, each in one conformer. The entropy of modes under about 100 cm⁻¹ is damped by Grimme's formula. All the methods share these terms.", "rates": "Transition-state theory from the free reactants over each saddle, with Eckart's tunnelling. That is in series with their meeting, as hard spheres 5 Å across, and with the products' parting, by detailed balance with such a meeting (or for a single product, with its falling apart at kT/h). They're forward rates, in the limit of high pressure, with any complex in a steady state. An error of 10 kJ/mol changes one eightfold at 300 °C. The shared entropies' error can be tenfold too, and isn't in the spread."}, "known_errors": ["Against measurements on small molecules, ωB97M-V missed three of our five marks. Its reaction enthalpies are off by 7 kJ/mol on average (8%) in 27 cases with no transition metal, which passed, and by 20 (24%) in 14 with one, which missed. Its 16 rates of abstraction are off threefold on average, which passed. Its 12 other rates are off twentyfold, and their changes between like cases by 106%, which missed. The worst are its only two of transition metals: Ti(NMe2)4 with NH3 is ten million times too slow, for no known reason, and Fe(CO)4 with H2, which changes spin, 20,000 times too fast. Its 20 activation energies are off by 7 kJ/mol (42%), which missed. In that order CCSD(T), which lacks that Ti case, is off by 6%, 16%, elevenfold, eightfold and 21%. Four more cases have no calculated rate. Nearly all the rates are of silanes and germanes, and none is of Mo, W, Ru, Rh or Ir, nor of an exchange between centres, a silylation, an addition to an oxo or a transfer of O.", "In 47 random cases with a rate, most of them small, a separate search from other random starts gave one over ten times higher in 1 (2%), by 300,000 times, and over ten times lower in 2.", "DFT refines only the potential's lowest saddle for a stage, unless that fails. "], "molecules": {"Ir(MeCp)(chd)": {"spin": "singlet", "reacting_bonds": ["Ir–C 2.18 Å, order 0.49; summed over that group's 5 donor atoms, 2.12"], "charges_e": ["Ir +0.15"], "dipole_D": 1.13, "symmetry_number": 1}, "N2H4": {"spin": "singlet", "reacting_bonds": ["H–N 1.02 Å, order 0.99"], "dipole_D": 2.04, "symmetry_number": 2}, "Ir(NH2NH)(chd)": {"spin": "singlet", "reacting_bonds": ["Ir–N 1.98 Å, order 0.82; summed over that group's 2 donor atoms, 1.31"], "charges_e": ["Ir +0.10"], "dipole_D": 2.71, "symmetry_number": 1}, "MeCpH": {"spin": "singlet", "reacting_bonds": ["H–C 1.11 Å, order 0.92"], "dipole_D": 0.74, "symmetry_number": 1}}, "reaction_enthalpy_at_298_K_kJ_mol": {"ωB97M-V": 160.5, "PW6B95-D3(BJ)": 156.7, "PBE0-D3(BJ)": 155.5, "r²SCAN-D4": 136.9, "range": "23.6 kJ/mol, 15% of their mean size", "signs": "agree"}, "of_which_zero_point_kJ_mol": -3.5, "reaction_entropy_at_298_K_J_mol_K": 24.0, "ωB97M-V_reaction_free_energy_at_1_bar_kJ_mol": {"100 °C": 151.3, "200 °C": 148.4, "300 °C": 145.5, "400 °C": 142.5}, "paths": [{"whole_spin": "singlet", "tries": 220, "path": "The lowest found. A lower one may exist.", "stages": [{"saddle_between": "the reactants' complex and the products' complex, by descents on the potential, whose saddle is like this one", "imaginary_mode_cm-1": "1527i", "enthalpy_over_the_free_reactants_at_298_K_kJ_mol": {"ωB97M-V": 153.2, "PW6B95-D3(BJ)": 154.7, "PBE0-D3(BJ)": 131.9, "r²SCAN-D4": 111.7, "range": "43.0 kJ/mol, 31% of their mean size", "signs": "agree"}, "of_which_zero_point_kJ_mol": -9.2, "entropy_at_298_K_J_mol_K": -183.8, "parting": ["Ir–C 2.39 Å, order 0.39; summed over that group's 5 donor atoms, 0.83", "H–N 1.29 Å, order 0.38"], "forming": ["Ir–N 2.09 Å, order 0.52; summed over that group's 2 donor atoms, 0.94", "H–C 1.41 Å, order 0.52"], "charge_on_the_first_reactants_atoms_e": -0.22, "structure_Å": "Ir 0.00 0.00 0.00; C -3.41 -3.64 0.10; H -4.28 -3.29 0.68; H -2.77 -4.24 0.77; H -3.78 -4.33 -0.68; C -2.66 -2.49 -0.52; C -1.40 -2.63 -1.25; H -1.16 -3.53 -1.83; C -1.08 -1.29 -1.75; H -0.40 -1.09 -2.58; C -2.02 -0.38 -1.21; H -2.20 0.63 -1.57; C -3.00 -1.16 -0.46; H -3.85 -0.74 0.07; C 0.18 1.91 -0.86; H -0.61 2.35 -1.47; C 0.18 2.02 0.56; H -0.59 2.57 1.09; C 1.23 1.21 1.18; H 1.16 1.14 2.28; C 2.65 1.31 0.63; H 3.26 0.52 1.10; H 3.10 2.27 0.92; C 2.63 1.14 -0.90; H 3.18 0.23 -1.19; H 3.13 1.98 -1.40; C 1.19 1.01 -1.39; H 1.09 0.77 -2.45; N -0.69 -1.34 1.51; H -0.40 -1.28 2.48; H -1.61 -1.76 1.39; N 0.27 -1.97 0.65; H 1.06 -2.33 1.17; H -0.45 -2.62 -0.21"}], "lowest_complexes_found": [{"what": "the products' complex", "enthalpy_over_the_free_reactants_at_298_K_kJ_mol": {"ωB97M-V": 87.8, "PW6B95-D3(BJ)": 94.1, "PBE0-D3(BJ)": 74.3, "r²SCAN-D4": 54.5, "range": "39.6 kJ/mol, 51% of their mean size", "signs": "agree"}, "entropy_at_298_K_J_mol_K": -186.3, "parting": ["Ir–C 2.18 Å, order 0.59; summed over that group's 5 donor atoms, 1.21", "H–N 2.42 Å, order 0.00"], "forming": ["Ir–N 2.07 Å, order 0.54; summed over that group's 2 donor atoms, 1.18", "H–C 1.10 Å, order 0.90"], "charge_on_the_first_reactants_atoms_e": -0.05}]}], "rates": {"°C": [100, 200, 300, 400], "log10_rate_constant_cm3_per_molecule_and_s": {"ωB97M-V": [-37.5, -32.8, -29.7, -27.5], "PW6B95-D3(BJ)": [-38.0, -33.2, -30.1, -27.8], "PBE0-D3(BJ)": [-34.5, -30.4, -27.7, -25.8], "r²SCAN-D4": [-31.7, -28.2, -25.9, -24.3], "range": [6.3, 5.0, 4.2, 3.5]}, "ωB97M-V_log10_chance_per_collision": [-28.1, -23.5, -20.4, -18.2], "ωB97M-V_limited_at_300_°C_by": "a saddle", "ωB97M-V_tunnelling_factor_at_the_highest_saddle": [1.0, 1.0, 1.0, 1.0]}, "run_times": ["search over shapes, conformers and spins, with the learned potential OrbMol-v2 (28 atoms): 219 s on 16 vCPUs (AMD EPYC).", "ωB97X-D3(BJ) relaxations and vibrations, and single points in four functionals, in PySCF, 2 runs (20 to 28 atoms): 1,784 to 4,936 s each on 8 vCPUs (AMD EPYC, Intel Xeon).", "search over shapes, conformers and spins, with the learned potential OrbMol-v2, 3 runs (6 to 20 atoms): 16 to 54 s each on 4 vCPUs (AMD EPYC, Intel Xeon).", "ωB97X-D3(BJ) relaxations and vibrations, and single points in four functionals, in PySCF, 2 runs (6 to 14 atoms): 35 to 354 s each on 4 vCPUs (AMD EPYC).", "search for a reaction's path, with the learned potential OrbMol-v2, 2 runs (34 atoms): 1,612 to 3,094 s each on 16 vCPUs (AMD EPYC, Intel Xeon).", "ωB97X-D3(BJ) saddle search and vibrations, and single points in four functionals, in PySCF (34 atoms): 4,155 s on 16 vCPUs (AMD EPYC).", "ωB97X-D3(BJ) relaxation of a complex, its vibrations, and single points in four functionals, in PySCF (34 atoms): 7,269 s on 16 vCPUs (AMD EPYC)."]}